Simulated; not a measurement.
{"series": "Pairs of B on a site of Si with a defect on a site of N in orthorhombic Si2N2O, at the charge -2", "what_changes": "the partner", "about": "These values are gathered from the members' own records, and the series may have further members that aren't given here. A pair of members is compared in the methods that have both. The methods disagree on it if two put it in opposite orders, each by more than any stated margin, and it's otherwise too close to tell if one is within that margin. Signs are counted likewise. A percentage is null where the mean size is within the margin. Agreement between methods doesn't show that they're right.", "quantities": [{"quantity": "the relaxation volume with the Fermi level tied to the valence band's edge, in Å³", "methods_and_checks": ["Plane-wave PAW DFT, from supercells' stresses, with each method on its own lattice. Against measurements, and as a share of their mean size, HSE06 missed the volumes of 12 dopants in Si, Ge, GaAs and diamond by 20% on average, the pressure shifts of 16 levels in Si, Ge, GaAs and InP by 19%, and the traceless dipoles of 6 defects in Si and diamond by 26%, with every clear sign right. Most of those levels' shifts are largely the band's own. No other host was checked, and so no oxide or nitride."], "members": [{"member": "C on a site of N", "note": "In the search this pair lay above its separated parts at every Fermi level, so it isn't bound, and would last only while they can't move.", "HSE06": 1.5, "DD-r²SCAN": 2.2, "r²SCAN": 3.2}, {"member": "O on a site of N", "note": "In the search this pair lay above its separated parts at every Fermi level, so it isn't bound, and would last only while they can't move.", "HSE06": 1.5, "DD-r²SCAN": 1.8, "r²SCAN": 2.9, "HSEsol": 1.8}, {"member": "a vacancy of N", "note": "In the search this pair lay above its separated parts at every Fermi level, so it isn't bound, and would last only while they can't move.", "HSE06": 3.7, "DD-r²SCAN": 3.9, "r²SCAN": 5.0}], "agreement": {"margin": 0.7, "all methods": {"on_each_member's_sign": {"agree": 3, "disagree": 0}, "on_each_pair's_order": {"agree": 2, "disagree": 0, "too_close_to_tell": 1}}, "DD-r²SCAN against HSE06": {"on_each_member's_sign": {"agree": 3, "disagree": 0}, "on_each_pair's_order": {"agree": 2, "disagree": 0, "too_close_to_tell": 1}, "mean_difference": 0.4, "mean_absolute_difference_as_percent_of_the_mean_size": 17.9, "mean_absolute_difference_in_changes_between_members_as_percent_of_their_mean_size": 22.7}, "r²SCAN against HSE06": {"on_each_member's_sign": {"agree": 3, "disagree": 0}, "on_each_pair's_order": {"agree": 2, "disagree": 0, "too_close_to_tell": 1}, "mean_difference": 1.47, "mean_absolute_difference_as_percent_of_the_mean_size": 65.7, "mean_absolute_difference_in_changes_between_members_as_percent_of_their_mean_size": 18.2}}}]}